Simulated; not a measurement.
{"formula": "CdInSbSe", "space_group": "R3m", "property": "second-order optical susceptibility", "method": {"name": "r²SCAN perturbation theory to third order, for the electrons at low frequency with the ions held, on the structure from r²SCAN+rVV10", "program": "The DFT code, with our own scripts for the figures over directions", "known_error": "The error of these figures isn't known, since our tests against measurement counted no such run."}, "notes": ["The response has local fields but no excitons, and keeps r²SCAN's own gap, which is about 0.1 eV on its k-mesh, though a mesh can miss the band edges.", "The remaining notes are on the crystal's structure and ground state.", "With spin–orbit coupling a gap in r²SCAN+rVV10 is usually too narrow, so it needn't be nearer the real one than the gap without."], "caution": "Some of these results are doubtful; see the notes after them.", "structure": {"cell": {"a": 4.493, "c": 21.742}, "sites": [["Cd", "3a", 0, 0, 0], ["In", "3a", 0, 0, 0.506], ["Sb", "3a", 0, 0, 0.1282], ["Se", "3a", 0, 0, 0.6278]], "relaxed_in": "r²SCAN+rVV10", "starting_structure": "a guess, made by putting other elements into a structure that a learned potential had relaxed, and scaling its cell"}, "values": {"powder_d_pm_per_V": null, "largest_d_with_pump_and_harmonic_polarised_alike_pm_per_V": null}, "ground_state": {"method": "r²SCAN+rVV10", "program": "dft", "energy_above_hull_meV_per_atom": 35, "magnetic_order": "none"}, "notes_on_the_results": {"notes": ["This run failed a check, so its figures are only in these notes, as calculated, and aren't given as values. In r²SCAN+rVV10 the gap is only 0.11 eV, under our limit of 0.3 eV, below which a response of third order may be far off. In r²SCAN+rVV10 the least direct gap is only 0.11 eV, under our limit of 0.7 eV, below which a response of third order depends strongly on the gap, and may not be converged.", "d = χ⁽²⁾/2 in pm/V, with x along a and z along c: d₃₁ = +521, d₃₃ = +294, d₂₂ = −217, and symmetry gives the rest.", "Kurtz and Perry's root mean square over orientations, as for a powder, is 581 pm/V. With the pump and its harmonic polarised alike, d reaches 777 pm/V, at θ = 55° from z and φ = 30° from x.", "The electrons' refractive index at low frequency is 3.435 for light polarised across c and 3.094 along it. Miller's ratio, the powder's d over the cube of the mean susceptibility of 10.1, is 0.571 pm/V. The run bounds its own numerical error at 0.06 pm/V in an entry of d.", "Spin–orbit coupling, which this response leaves out, closes the crystal's calculated gap, and if it closes the real one these values don't hold.", "The remaining notes are on the crystal's structure and ground state.", "In r²SCAN+rVV10, a gap as narrow as this crystal's is often half the real one, or less."]}, "run_times": {"this_property": ["r²SCAN DFPT Raman tensors and χ⁽²⁾ with their ground state (4 atoms, 5×5×5 k-mesh, 16×16×16 k-mesh for the density and further k-points of its own for the field's response): 10 min on 16 vCPUs (AMD EPYC)."]}}